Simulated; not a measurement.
{"property": "ideal shear strength", "host": "Co", "host_structure": "hcp", "load": "shear on (0 0 0 1) along [1 -1 0 0]", "hydrostatic_pressure_GPa": 4, "series": ["The ideal strength of hcp Co in shear on (0 0 0 1) along [1 -1 0 0], by pressure"], "definition": "The crystal's (0 0 0 1) planes, whose normal is z, are sheared evenly towards [1 -1 0 0], which is x, with its atoms and the other five stresses relaxed. The pressure, which is negative in tension, is applied first and kept. Strains are from that state, and stresses are beyond it. The ideal strength is the first peak of the true stress against the engineering strain, along a path that keeps the cell's periodicity and the symmetry that the load leaves. It is an upper bound for a crystal with no defects, and real ones usually fail far below it.", "method": "PBEsol, r²SCAN and RPBE each relaxed the crystal and followed its own path, in VASP 6.6.1 (a patched build), in a cell of 2 atoms with 17,496 k-points and Methfessel–Paxton smearing of 0.16 eV. All values are from plane waves to 600 eV and the PAW dataset Co_sv_GW. Stresses were corrected for the basis's Pulay stress. An optimiser of ours relaxed whatever the load's symmetry leaves free, until what was left should change the stress by about 1% or 0.02 GPa, though a point, even the peak, can be some 6% high where the crystal is about to give way. The highest point was then nudged, within that symmetry, and relaxed again more tightly. A fall of under 2% or 0.12 GPa isn't counted as a peak. The peak is the highest calculated point, so its strain can be off by half a step, and its stress can be about 2% low. The runs had collinear spin, from a ferromagnetic start. PBEsol's path was tested near its highest stress, and further back if it was unstable there. The test took the phonons by finite displacements (Phonopy), at the 8 wavevectors of a supercell of 16 atoms with 500 k-points, and long waves in every direction from the elastic constants under that stress. It misses instabilities at other wavevectors, and any that has healed by that strain. Wavevectors are in the conventional cell's reciprocal vectors. There is no spin–orbit coupling, zero-point motion or temperature.", "known_errors": "Values of this sort haven't been checked against measurements. In a sample of cases, a finer k-mesh with less smearing moved most peaks by under 1%, but several metals' by up to 7%. Where a curve pauses, the mesh can also decide whether that pause counts as the first peak, and so change the value severalfold. Single points in a second code, our DFT code, on the same structures gave most peak stresses within 2%, and all over 1 GPa within 6%. A metal's first slope is less certain than its peak. r²SCAN overstates ferromagnetic metals' moments, so PBEsol is the main method here.", "doubts": ["r²SCAN wrongly puts hcp Co 33 meV an atom above fcc, and in it the basal planes gain about 4 meV an atom by pairing up, even with no load. Where the load's symmetry allows, its path falls into that form, so an early peak of its own is probably the functional's fault."], "peak_stress_GPa": {"PBEsol": 8.37, "r2SCAN": 4.12, "RPBE": 6.01}, "agreement": "The methods span 4.25 GPa, or 69% of their mean size.", "strain_at_the_peak_percent": {"PBEsol": 9.5, "r2SCAN": 8.3, "RPBE": 8.8}, "how_the_path_ends": {"PBEsol, r2SCAN and RPBE": "The stress passes through a smooth peak."}, "earlier_instability": "In PBEsol no tested phonon or long wave is clearly unstable at a strain of 8.8%, where the stress is 99% of its highest.", "unstrained_crystal": {"space_group": "P6_3/mmc (194)", "conventional_cell_to_which_the_indices_refer": {"PBEsol": {"a_ang": 2.445, "c_ang": 3.948, "gamma": 120.0}, "r2SCAN": {"a_ang": 2.456, "c_ang": 3.99, "gamma": 120.0}, "RPBE": {"a_ang": 2.5, "c_ang": 4.043, "gamma": 120.0}}, "structure_PBEsol": {"cell_ang": [[2.117, 1.222, 0.0], [-2.117, 1.222, 0.0], [0.0, 0.0, 3.948]], "atoms_ang": ["Co -0.706 1.222 0.987", "Co 0.706 1.222 2.961"]}}, "path_PBEsol": {"columns": ["strain_percent", "stress_GPa", "enthalpy_meV_per_atom", "volume_change_percent", "strain_along_z_percent", "the_Co–Co_bond_that_stretches_most_ang", "moment_muB_per_cell"], "rows": ["0.0 | 0.0 | 0.0 | 0.0 | 0.0 | 2.427 | 3.12", "1.4 | 1.65 | 0.7 | 0.0 | 0.0 | 2.444 | 3.12", "3.5 | 4.05 | 4.6 | 0.1 | 0.1 | 2.473 | 3.12", "7.0 | 7.36 | 17.6 | 0.2 | 0.3 | 2.538 | 3.13", "8.8 | 8.27 | 26.5 | 0.4 | 0.5 | 2.584 | 3.14", "9.5 | 8.37 | 30.4 | 0.4 | 0.5 | 2.608 | 3.14", "10.5 | 8.2 | 35.9 | 0.5 | 0.6 | 2.643 | 3.15", "14.0 | 4.43 | 51.3 | 0.9 | 0.6 | 2.784 | 3.2"]}, "tests_of_stability_PBEsol": {"columns": ["strain_percent", "lowest_phonon", "stiffness_of_the_softest_long_wave_GPa"], "rows": ["8.8 | 1.73 THz at q = (0, 0, 0.5) | 33.6"]}, "path_r2SCAN_strain_percent_and_stress_GPa": "0.0 0.0; 1.4 1.05; 3.5 2.36; 5.2 3.23; 6.1 3.59; 7.0 3.89; 7.6 4.05; 8.3 4.12; 8.8 4.11; 9.2 4.04", "path_RPBE_strain_percent_and_stress_GPa": "0.0 0.0; 1.4 1.36; 3.5 3.31; 5.2 4.75; 6.1 5.31; 7.0 5.77; 7.9 5.98; 8.8 6.01; 9.6 5.86; 10.5 5.48", "at_the_highest_stress_PBEsol": {"space_group": "C2/m (12)", "stresses_xx_yy_zz_yz_xz_xy_GPa_tension_positive": [0.02, 0.01, 0.02, 0.0, 8.37, 0.0], "bonds_in_the_cell_with_their_lengths_unstrained_and_here_ang": ["1 Co–Co: 2.43 to 2.61", "2 Co–Co: 2.43 to 2.46", "2 Co–Co: 2.44 to 2.46", "4 Co–Co: 2.44 to 2.43", "2 Co–Co: 2.43 to 2.39", "1 Co–Co: 2.43 to 2.36"], "structure": {"cell_ang": [[2.099, 1.232, 0.0], [-2.099, 1.232, 0.0], [0.375, 0.0, 3.969]], "atoms_ang": ["Co -0.650 1.232 0.985", "Co 1.024 1.232 2.985"]}}, "run_times": ["PBEsol relaxation of the crystal, in VASP, 2 runs (2 atoms): 182 to 621 s each on 16 vCPUs (AMD EPYC).", "PBEsol relaxations along the path, in VASP, 7 runs (2 atoms): 1,941 to 4,123 s each on 16 vCPUs (AMD EPYC).", "PBEsol phonons and stiffness of the unstrained crystal, in VASP (36 atoms): 15,939 s on 32 vCPUs (Intel Xeon).", "PBEsol phonons and stiffness of the strained crystal, in VASP (16 atoms): 15,330 s on 32 vCPUs (AMD EPYC).", "r²SCAN relaxation of the crystal, in VASP (2 atoms): 413 s on 16 vCPUs (AMD EPYC).", "r²SCAN relaxations along the path, in VASP, 13 runs (2 atoms): 1,814 to 15,050 s each on 16 vCPUs (AMD EPYC).", "RPBE relaxation of the crystal, in VASP (2 atoms): 242 s on 16 vCPUs (AMD EPYC).", "RPBE relaxations along the path, in VASP, 10 runs (2 atoms): 999 to 5,635 s each on 16 vCPUs (AMD EPYC, Intel Xeon)."]}